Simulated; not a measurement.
{"property": "how strain changes a point defect's energies", "host": "bixbyite In2O3", "formula": "In2O3", "defect": "Si on a site of In paired with Si on a site of In", "symbol": "Si_In–Si_In", "method": "Plane-wave PAW DFT, in a supercell of 160 sites with one k-point away from Γ, Gaussian smearing of 0.01 eV and no symmetry, at 0 K and without vibrations, dispersion or spin–orbit coupling. Each charge starts from its own lowest site, structure and spin, which a search of many sites, rebonded shapes and random moves had found in r²SCAN and HSE06, without strain and with an older build. HSE06 relaxed the atoms to 0.005 eV/Å without strain, and to 0.01 at each strain of the series. DD-r²SCAN and r²SCAN each moved the atoms again, without strain. Each method has its own lattice and elastic constants, and its cutoff's middle is 510 eV in HSE06, 570 eV in DD-r²SCAN and 570 eV in r²SCAN. DD-r²SCAN is a dielectric-dependent global hybrid on r²SCAN, whose 23.2% of exact exchange is the inverse of r²SCAN's optical permittivity. Each relaxed cell was searched for lower electronic states. A strained one starts from the unstrained structure and magnetic order, so another form may come lower under strain. Dipoles come from the stress less the perfect supercell's, averaged over the defect's own symmetry. Charged formation energies have Kumagai and Oba's correction, with r²SCAN's static permittivity and its slope in the strain. Their dipoles take the band edge's own slope, in place of the program's estimated offset.", "known_error": "Against measurements, and as a share of their mean size, HSE06 missed the volumes of 12 dopants in Si, Ge, GaAs and diamond by 20% on average, the pressure shifts of 16 levels in Si, Ge, GaAs and InP by 19%, and the traceless dipoles of 6 defects in Si and diamond by 26%, with every clear sign right. Most of those levels' shifts are largely the band's own. No other host was checked, and so no oxide or nitride.", "definitions": "Strain and stress are positive in tension. The conventional cell's a lies along x and its b in the plane of x and y, and tensors are listed as xx, yy, zz, yz, xz and xy. The elastic dipole is minus the formation energy's slope in the strain, with the atoms' chemical potentials fixed. The relaxation volume is that energy's slope in the pressure, where 1 Å³ is 6.24 meV/GPa. It's the crystal's change of volume at a fixed number of sites. An atom's listed neighbours are only its nearest, and may leave out bonds that are over about a tenth longer. A charged defect's values depend on where its electrons go, and have the Fermi level tied to the valence band's top unless they name the conduction band. Where a strain splits either edge, dipoles and slopes take its mean, while the series takes the highest valence state and the lowest conduction one. Under biaxial strain the crystal is a film on the named plane with a free face, and under uniaxial stress a bar along the named direction with free sides, both by linear elasticity. Slopes are for the printed orientation under each equivalent plane or direction. The series takes at each sign the one that lowers the energy most, as if the defect could turn. The values hold only for the printed form and its copies under the host's symmetry. Any form on an unlike site or along an unlike bond wasn't strained, though it can lie close in energy and have slopes of the other sign.", "notes": ["By the search it can also take the charge +3, at which it wasn't strained."], "host_crystal": {"space_group": "Ia-3", "a_b_c_Å": {"HSE06": [10.139, 10.139, 10.139], "DD-r²SCAN": [10.079, 10.079, 10.079], "r²SCAN": [10.157, 10.157, 10.157]}, "volume_per_atom_Å3": {"HSE06": 13.03, "DD-r²SCAN": 12.8, "r²SCAN": 13.1}, "bulk_modulus_GPa": {"HSE06": 171, "DD-r²SCAN": 186, "r²SCAN": 169}, "elastic_constants_in_HSE06_GPa": {"C11": 260, "C12": 127, "C44": 67}, "band_gap_eV": {"HSE06": 2.64, "DD-r²SCAN": 3.67, "r²SCAN": 1.67}, "gap_under_pressure_meV_per_GPa": {"HSE06": 37.1, "DD-r²SCAN": 35.6, "r²SCAN": 33.7}, "dipole_to_add_per_unit_charge_for_the_conduction_band_in_HSE06_eV": [6.3, 6.3, 6.3, 0.0, 0.0, 0.0]}, "states": [{"charge": 2, "net_spin_μB": 0, "structure_in_HSE06": {"point_group_within_0.1_Å": "1", "in_words": "One Si has 4 O at 1.66 to 1.69 Å, and lies 0.36 Å from a site of In, which in the perfect crystal has 6 neighbours at a mean 2.19 Å. One Si has 4 O at 1.65 to 1.68 Å, and lies 0.36 Å from a site of In, which in the perfect crystal has 6 neighbours at a mean 2.19 Å. The host's other largest moves are O by 0.73 Å, O by 0.69 Å, O by 0.68 Å and O by 0.65 Å.", "nearest_atoms_Å": ["Si -1.27 0.02 -1.30", "Si 1.27 -0.02 1.30", "O 0.47 -1.21 0.48", "O -0.58 1.20 -0.37", "O -2.35 0.90 -2.23", "O 0.22 0.83 2.29", "O 2.21 -0.98 2.31", "O -0.41 -1.11 -2.21", "O -2.28 -0.95 -0.36", "O 2.20 0.81 0.17"]}, "Bader_charges_and_volumes_in_HSE06": "Si +3.27 e and 3.0 Å³; Si +3.28 e and 3.0 Å³; the perfect host's In +1.97 e and 12.1 Å³; the perfect host's O -1.32 e and 13.6 Å³", "elastic_dipole_eV": {"HSE06": [-18.2, -24.5, -13.8, -1.6, 4.3, 2.0], "DD-r²SCAN": [-19.8, -26.2, -15.2, -1.9, 4.7, 2.0], "r²SCAN": [-18.3, -24.4, -14.0, -1.9, 4.5, 1.9]}, "relaxation_volume_Å3": {"HSE06": -17.6, "DD-r²SCAN": -17.6, "r²SCAN": -17.9}, "relaxation_volume_with_the_Fermi_level_at_the_conduction_band_Å3": {"HSE06": -5.7, "DD-r²SCAN": -6.2, "r²SCAN": -7.1}, "slopes_of_the_formation_energy": {"meV_per_%_of_biaxial_strain": {"(0 0 1)": {"HSE06": 292, "DD-r²SCAN": 306, "r²SCAN": 287}, "(0 1 0)": {"HSE06": 80, "DD-r²SCAN": 86, "r²SCAN": 79}, "(1 0 0)": {"HSE06": 205, "DD-r²SCAN": 214, "r²SCAN": 201}}, "meV_per_%_of_strain_under_uniaxial_stress": {"[1 1 0]": {"HSE06": 73, "DD-r²SCAN": 79, "r²SCAN": 73}, "[1 -1 0]": {"HSE06": 125, "DD-r²SCAN": 131, "r²SCAN": 122}, "[1 0 -1]": {"HSE06": 85, "DD-r²SCAN": 91, "r²SCAN": 86}, "[1 0 1]": {"HSE06": -31, "DD-r²SCAN": -32, "r²SCAN": -32}, "[0 1 -1]": {"HSE06": 48, "DD-r²SCAN": 48, "r²SCAN": 43}, "[0 1 1]": {"HSE06": 91, "DD-r²SCAN": 99, "r²SCAN": 93}}}}], "agreement_of_the_methods": "Each of the defect's volumes and slopes has 3 methods. Of the 11 that aren't close to zero, they agree on every sign, and their range is a median 7% of the largest size.", "series_in_HSE06": {"hydrostatic_pressure": {"volume_change_%": [-1.5, 0.0, 1.5], "pressure_GPa": [2.66, 0.0, -2.47], "band_gap_eV": [2.734, 2.637, 2.543], "charge_+2": {"change_in_formation_energy_meV": [-290, 0, 262], "the_same_at_the_conduction_band_meV": [-97, 0, 73], "mean_distance_from_Si_to_its_4_nearest_O_Å": [1.675, 1.676, 1.678]}}, "biaxial_strain_on_(0 0 1)_unless_another_is_named": {"strain_%": [-2.0, -1.0, 0.0, 1.0, 2.0], "stress_GPa": [-5.54, -2.7, 0.0, 2.56, 4.99], "volume_change_per_unit_strain": 1.02, "band_gap_eV": [2.72, 2.685, 2.637, 2.558, 2.467], "rise_of_the_valence_top_beyond_its_mean_slope_meV": [38, 15, 0, 13, 33], "charge_+2": {"plane": ["(0 0 1)", "(0 0 1)", null, "(0 1 0)", "(0 1 0)"], "change_in_formation_energy_meV": [-569, -275, 0, 86, 153], "the_same_at_the_conduction_band_meV": [-404, -180, 0, -73, -188], "mean_distance_from_Si_to_its_4_nearest_O_Å": [1.671, 1.673, 1.676, 1.675, 1.675]}}, "uniaxial_stress_along_[1 1 0]_unless_another_is_named": {"strain_%": [-1.0, 0.0, 1.0], "stress_GPa": [-1.81, 0.0, 1.74], "volume_change_per_unit_strain": 0.35, "band_gap_eV": [2.654, 2.637, 2.612], "rise_of_the_valence_top_beyond_its_mean_slope_meV": [5, 0, 3], "charge_+2": {"direction": ["[1 -1 0]", null, "[1 0 1]"], "change_in_formation_energy_meV": [-120, 0, -33], "the_same_at_the_conduction_band_meV": [-87, 0, -84], "mean_distance_from_Si_to_its_4_nearest_O_Å": [1.675, 1.676, 1.676]}}}, "run_times": ["HSE06 relaxation and search for lower states of the perfect supercell, in the DFT code (160 atoms): 33 s on one H200.", "HSE06 relaxation and search for lower states, in the DFT code (160 atoms): 32 s on one H100.", "HSE06 relaxations and searches for lower states under strain of the perfect supercell, in the DFT code (160 atoms): 53 s on one H100.", "HSE06 relaxations and searches for lower states under strain of the perfect supercell, in the DFT code, 4 runs (160 atoms): 63 to 116 s each on one H200.", "HSE06 relaxations and searches for lower states under strain, in the DFT code (160 atoms): 212 s on one H100.", "DD-r²SCAN relaxation and search for lower states of the perfect supercell, in the DFT code (160 atoms): 50 s on one H100.", "DD-r²SCAN relaxation and search for lower states, in the DFT code (160 atoms): 45 s on one H100.", "r²SCAN relaxation and search for lower states of the perfect supercell, in the DFT code (160 atoms): 91 s on 16 vCPUs (AMD EPYC).", "r²SCAN relaxation and search for lower states, in the DFT code (160 atoms): 184 s on 16 vCPUs (AMD EPYC 9755)."]}